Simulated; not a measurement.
{"material": "Pnma BaCeO₃(010) on Fm-3m PbSe(100)", "family": "junctions of semiconductors and insulators", "design": {"substrate": "PbSe", "film": "BaCeO3", "fit": 1}, "method": "One abrupt interface between two stoichiometric slabs in vacuum, at 0 K, with the film strained to the substrate. Indices are on the axes of each space group's standard setting. Each crystal was relaxed beforehand in r²SCAN+rVV10 in VASP. The learned potential PET-MAD ranked its faces and endings, and with D3 chose the arrangement, and but for magnetic metals and some other magnets set the film's thinning and inner displacements and each slab's far face, which DFT holds as they are. r²SCAN+rVV10 in our DFT code (PAW, 480 eV, dipole correction) relaxed up to 6 Å on each side of the interface, and the same atoms of each slab alone, for up to three pairs of endings. The values are those of the pair with the highest work of separation less the cost of its two cuts, which is the potential's less what the bare slabs gain in DFT. Band edges are those of the unstrained bulk crystals in HSE06, plus any spin–orbit shift, lined up by the atoms' potentials in each slab's middle, and followed to the interface along any field there. The spin–orbit shifts of PbSe are HSE06's own, on that build. They're how far the whole zone's edges move, against the mean potential, when the coupling is turned on. The spin–orbit shifts of BaCeO₃ are from r²SCAN in VASP.", "check_against_measurements": {"summary": "The valence offsets were compared with published measurements on 103 pairs, whatever face was measured, and the conduction offsets on 40, many of them derived from measured gaps. They were 0.91 and 0.93 eV off (root mean square). Half of the valence offsets were within 0.38 eV, but 19 missed by over 1 eV, and the worst by 3.9 eV. Sorted afterwards, those with a face that is said to be made neutral by a partly filled plane, or with a warning of a field, did no better than predicting no change, and those with a gap of over 6 eV were about 1.2 eV off. The work and the dipole are unchecked. About a fifth of the library was added after this comparison: most of its magnets, ordered alloys and semimetals, every crystal of over 24 atoms, and those with Pr, Nd or a noble gas.", "properties": {"valence offset": {"bar": "missed, with a mean error in a change of 0.92 eV, against a bar of 0.35 and 1.76 for predicting no change", "least_change_taken_as_resolved": "0.95 eV"}, "conduction offset": {"bar": "missed, with a mean error in a change of 0.70 eV, against a bar of 0.35 and 1.42 for predicting no change", "least_change_taken_as_resolved": "0.95 eV"}}}, "known_limit": "Our DFT code often warns that a k-mesh, which is shifted off Γ, lacks the crystal's symmetry. For 107 bulk crystals with that warning, the HSE06 gaps were within 0.1 eV of VASP's. Its effect on the slabs is untested.", "warnings": ["Nothing tests how far the two crystals would react in time, or whether this interface could be grown. Other faces, endings or oxygen contents can give very different values."], "caution": "Some of these results are doubtful; see the notes after them.", "substrate": {"formula": "PbSe", "space_group": "Fm-3m", "lattice_lengths_A": [6.145, 6.145, 6.145], "face": "(100)", "cells_in_the_ending": 1, "outer_planes_before_relaxing": "PbSe, PbSe at 3.1 Å", "on_the_relaxed_bare_face": "each element's outermost atom lies at a depth of 0.0 Å for Se and 0.1 Å for Pb", "hse06_gap_eV": 0.15, "r2scan_rvv10_gap_without_spin_orbit_coupling_eV": 0.57, "spin_orbit_coupling_included": true, "bare_ionisation_energy_eV": 4.52, "bare_electron_affinity_eV": 4.36}, "film": {"formula": "BaCeO3", "space_group": "Pnma", "lattice_lengths_A": [6.209, 8.765, 6.233], "face": "(010)", "cells_in_the_ending": 1, "outer_planes_before_relaxing": "O₂, Ce₂ at 0.4 Å, O₂ at 0.7 Å, Ba₂O₂ at 2.6 Å", "on_the_relaxed_bare_face": "each element's outermost atom lies at a depth of 0.0 Å for O, 0.1 Å for Ce and 2.2 Å for Ba", "note": "The lattice lengths are the unstrained crystal's, and the bare levels the strained film's.", "hse06_gap_eV": 3.9, "r2scan_rvv10_gap_without_spin_orbit_coupling_eV": 2.53, "spin_orbit_coupling_included": true, "bare_ionisation_energy_eV": 4.72, "bare_electron_affinity_eV": 0.82}, "fit": "1 cell of BaCeO₃(010) on 2 of PbSe(100), with [001] along [001], in 37.8 Å² and 82 atoms; the film is strained by −1.0% and −1.4% in the plane and +1.1% along its normal", "values": {"valence_offset_eV": -2.19, "conduction_offset_eV": 1.55, "work_of_separation_J_per_m2": 0.86, "shortest_distance_across_A": 2.43, "interface_dipole_eV": -1.99, "alignment": "straddling (type I), with the lower conduction edge in PbSe and the higher valence edge in PbSe"}, "standard_errors": {}, "definitions": {"valence_offset_eV": "The film's valence edge less the substrate's.", "conduction_offset_eV": "The film's conduction edge less the substrate's.", "work_of_separation_J_per_m2": "The energy to part the interface into two relaxed slabs, with the film still strained.", "shortest_distance_across_A": "The shortest distance between an atom of the substrate and one of the film.", "interface_dipole_eV": "How far joining raises the film's levels against the substrate's, from where a common vacuum level puts them."}, "search": ["the learned potential PET-MAD, with D3's dispersion, relaxed 32 placings of 2 pairs of endings, and has a work of separation of 0.91 J/m² for this one", "PbSe ends, before relaxing and in one cell of its face, in PbSe, PbSe at 3.1 Å", "BaCeO₃ ends, before relaxing and in one cell of its face, in O₂, Ce₂ at 0.4 Å, O₂ at 0.7 Å, Ba₂O₂ at 2.6 Å"], "other_endings": ["in the same DFT with BaCeO₃ ending in Ba₂O₂, O₂ at 1.8 Å, Ce₂ at 2.2 Å, O₂ at 2.6 Å, which ranks 0.07 J/m² behind: valence offset −2.50 eV, conduction offset +1.25 eV, dipole −2.61 eV and work of separation 0.81 J/m², with a bare ionisation energy of 4.40 eV for BaCeO₃ and O–Pb nearest across (its joined cell's furthest atom, of Ba, moved 0.21 Å; less sure, for a field in a slab)"], "bonding": "shortest distance across 2.43 Å (O–Pb, the film's atom first); contacts within 1.17 times their covalent radii and 0.7 Å of both atoms' shortest: O–Pb 2.6 per nm² at 2.43 Å, Ce–Se 5.3 per nm² at 3.02 Å", "structure": {"cell_A": [[4.345, 4.345, 0.0], [-4.345, 4.345, 0.0], [0.0, 0.0, 57.6]], "symbols": "Pb Se Pb Se Pb Se Pb Se Pb Se Pb Se Pb Se Pb Se Pb Se Pb Se Pb Se Pb Se Pb Se Pb Se Pb Se Pb Se Ba Ba O O O O Ce Ce O O Ba Ba O O O O Ce Ce O O Ba Ba O O O O Ce Ce O O Ba Ba O O O O Ce Ce O O Ba Ba O O O O Ce Ce O O", "substrate_atoms": 32, "positions_from_the_learned_potential_A": [[2.17, 2.17, 6.69], [-0.0, 8.68, 6.67], [4.34, 4.34, 9.57], [2.17, 2.17, 9.58], [2.17, 2.17, 12.78], [0.0, 0.0, 12.78], [0.0, 0.0, 15.85], [2.17, 2.17, 15.85], [2.17, 2.17, 18.92], [0.0, 0.0, 18.92], [0.0, 0.0, 22.0], [2.17, 2.17, 22.0], [-2.15, 6.52, 25.07], [-4.31, 4.35, 25.22], [0.04, 0.1, 28.17], [-2.11, 6.53, 28.03], [2.17, 6.52, 6.69], [-0.0, 4.34, 6.67], [-0.0, 4.34, 9.57], [2.17, 6.51, 9.58], [-2.17, 2.17, 12.78], [0.0, 4.35, 12.78], [0.0, 4.35, 15.85], [-2.17, 2.17, 15.85], [-2.17, 2.17, 18.92], [0.0, 4.35, 18.92], [0.0, 4.35, 22.0], [-2.17, 2.17, 22.0], [2.18, 6.51, 25.06], [0.0, 4.32, 25.1], [-0.3, 4.29, 28.55], [2.17, 6.45, 28.03], [0.08, 0.2, 50.91], [-0.12, 4.35, 50.91], [-1.59, 2.27, 50.93], [-2.2, 6.01, 50.93], [1.78, 4.28, 49.14], [0.14, 6.99, 49.14], [-2.03, 6.49, 48.8], [-2.06, 2.1, 48.8], [-1.48, 4.27, 48.55], [0.15, 1.55, 48.56], [-4.08, 4.2, 46.54], [0.23, 4.16, 46.54], [1.9, 6.22, 46.56], [-1.8, 6.87, 46.56], [0.14, 1.84, 44.72], [-1.76, 4.28, 44.71], [-2.04, 2.11, 44.33], [-2.04, 6.46, 44.33], [0.14, 6.74, 43.95], [2.03, 4.29, 43.95], [0.0, 0.01, 42.12], [0.07, 4.42, 42.11], [-1.63, 2.37, 42.11], [-2.31, 6.05, 42.11], [2.03, 4.29, 40.28], [0.14, 6.73, 40.29], [-2.03, 6.46, 39.9], [-2.04, 2.11, 39.9], [-1.75, 4.28, 39.52], [0.14, 1.84, 39.51], [-4.07, 4.22, 37.68], [0.21, 4.15, 37.68], [1.9, 6.2, 37.68], [-1.76, 6.86, 37.68], [0.14, 1.84, 35.85], [-1.76, 4.28, 35.84], [-2.04, 2.11, 35.46], [-2.03, 6.46, 35.45], [0.14, 6.73, 35.12], [2.04, 4.28, 35.08], [-4.33, 4.35, 33.22], [0.07, 4.42, 33.2], [-1.7, 2.42, 33.24], [-2.23, 6.02, 33.23], [2.12, 4.27, 31.48], [0.16, 6.68, 31.45], [-2.06, 6.46, 31.06], [-2.02, 2.12, 31.06], [-1.5, 4.28, 30.68], [0.15, 1.7, 30.97]], "relaxed_positions_A": [[2.17, 2.17, 6.69], [-0.0, 8.68, 6.67], [4.34, 4.34, 9.57], [2.17, 2.17, 9.58], [2.17, 2.17, 12.78], [0.0, 0.0, 12.78], [0.0, 0.0, 15.85], [2.17, 2.17, 15.85], [2.17, 2.17, 18.92], [0.0, 0.0, 18.92], [0.0, 0.0, 22.0], [2.17, 2.17, 22.0], [-2.14, 6.54, 25.05], [-4.31, 4.37, 25.18], [0.03, 0.13, 28.13], [-2.08, 6.52, 28.03], [2.17, 6.52, 6.69], [-0.0, 4.34, 6.67], [-0.0, 4.34, 9.57], [2.17, 6.51, 9.58], [-2.17, 2.17, 12.78], [0.0, 4.35, 12.78], [0.0, 4.35, 15.85], [-2.17, 2.17, 15.85], [-2.17, 2.17, 18.92], [0.0, 4.35, 18.92], [0.0, 4.35, 22.0], [-2.17, 2.17, 22.0], [2.17, 6.52, 25.05], [0.02, 4.34, 25.08], [-0.28, 4.28, 28.6], [2.19, 6.47, 28.03], [0.06, 0.19, 50.89], [-0.13, 4.34, 50.89], [-1.6, 2.27, 50.91], [-2.21, 6.0, 50.91], [1.76, 4.27, 49.12], [0.13, 6.98, 49.12], [-2.04, 6.48, 48.78], [-2.08, 2.09, 48.78], [-1.49, 4.27, 48.53], [0.13, 1.55, 48.54], [-4.09, 4.19, 46.52], [0.21, 4.15, 46.52], [1.89, 6.22, 46.54], [-1.81, 6.86, 46.54], [0.13, 1.83, 44.7], [-1.77, 4.28, 44.69], [-2.05, 2.1, 44.31], [-2.05, 6.45, 44.31], [0.12, 6.73, 43.93], [2.02, 4.28, 43.93], [-0.01, -0.0, 42.1], [0.05, 4.41, 42.09], [-1.64, 2.36, 42.09], [-2.33, 6.04, 42.09], [2.02, 4.28, 40.26], [0.12, 6.73, 40.27], [-2.05, 6.45, 39.88], [-2.05, 2.1, 39.88], [-1.76, 4.28, 39.5], [0.13, 1.84, 39.49], [-4.09, 4.21, 37.66], [0.19, 4.14, 37.66], [1.88, 6.19, 37.66], [-1.77, 6.86, 37.66], [0.13, 1.83, 35.83], [-1.77, 4.28, 35.82], [-2.05, 2.1, 35.45], [-2.04, 6.45, 35.45], [0.12, 6.73, 35.1], [2.03, 4.28, 35.06], [-4.35, 4.34, 33.21], [0.05, 4.41, 33.2], [-1.73, 2.41, 33.21], [-2.26, 6.04, 33.2], [2.09, 4.27, 31.45], [0.14, 6.68, 31.42], [-2.08, 6.46, 31.05], [-2.04, 2.12, 31.05], [-1.5, 4.28, 30.7], [0.13, 1.7, 30.92]], "largest_force_eV_per_A": 0.065}, "notes_on_the_results": {"warnings": ["Spin–orbit coupling may close or invert PbSe's gap, so its edges may be out by a few tenths of an eV.", "The comparison with measurements had no search of the whole zone, and took every spin–orbit shift from r²SCAN, so it doesn't test how the edges of PbSe are found here."]}, "run_times": ["structure search with the learned potential PET-MAD and D3 (82 atoms): 185 s on 16 vCPUs (AMD EPYC).", "r²SCAN+rVV10 potentials and edges of a bulk crystal in our DFT code (2 atoms): 4 s on 16 vCPUs (AMD EPYC).", "HSE06 band edges of a bulk crystal in our DFT code (2 atoms): 6 s on 16 vCPUs (AMD EPYC).", "r²SCAN+rVV10 potentials and edges of a bulk crystal in our DFT code (20 atoms): 60 s on 16 vCPUs (Intel Xeon).", "HSE06 band edges of a bulk crystal in our DFT code (20 atoms): 95 s on 60 vCPUs (AMD EPYC).", "r²SCAN+rVV10 relaxation of a slab in our DFT code, 4 runs (50 to 82 atoms): 1,165 to 3,280 s each on 16 vCPUs (AMD EPYC, Intel Xeon).", "r²SCAN+rVV10 single point of a slab in our DFT code, 4 runs (50 to 82 atoms): 252 to 1,025 s each on 16 vCPUs (AMD EPYC, Intel Xeon).", "r²SCAN+rVV10 relaxation of a slab in our DFT code (32 atoms): 183 s on 16 vCPUs (Intel Xeon).", "r²SCAN+rVV10 single point of a slab in our DFT code (32 atoms): 15 s on 16 vCPUs (AMD EPYC).", "HSE06 band edges of PbSe, at listed points and over the zone, in our DFT code (2 atoms): 9 s on 16 vCPUs (Intel Xeon).", "HSE06 band edges of PbSe over the zone, without and with spin–orbit coupling, each started from r²SCAN, in our DFT code (2 atoms): 41 s on 16 vCPUs (Intel Xeon).", "HSE06 band edges of BaCeO₃, at listed points and over the zone, in our DFT code (20 atoms): 26 s on 16 vCPUs (AMD EPYC)."]}